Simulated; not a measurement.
{"series": "On fluorinated bixbyite In₂O₃(111), with 3.4 F per nm², one In atom takes one CO after another", "what_changes": "their number", "about": "These values are gathered from the members' own records, and the series may have further members that aren't given here. A pair of members is compared in the methods that have both. The methods disagree on it if two put it in opposite orders, each by more than any stated margin, and it's otherwise too close to tell if one is within that margin. Signs are counted likewise. A percentage is null where the mean size is within the margin. Agreement between methods doesn't show that they're right.", "quantities": [{"quantity": "the energy of the whole removal from this site, in eV", "methods_and_checks": ["A model of a step in thermal atomic layer etching. Materials and reagents are varied systematically, so this pair needn't be a known or workable etch. Each value is the energy of its equation's right side less the left, so a large positive one is a very unfavourable step. What isn't in square brackets is a gas. Each gas is the one written molecule, though some would condense or form dimers, as those of Al and Ga do strongly. Plane-wave PAW DFT, with no zero-point terms. Learned potentials proposed the structures, r²SCAN+rVV10 converged them, and any other method is a single point on those. RPBE has no dispersion term, so can put a state that dispersion binds, as it does a large adsorbed molecule, far too high. This sort of step hasn't been checked against measurements on surfaces. With two or more ligands on the atom, one search alone can miss a far lower form. "], "members": [{"member": "1", "note": "[surface] + CO → [vacancy] + InF₃(CO).", "r²SCAN+rVV10": 6.1, "HSE06-D3(BJ)": 5.67, "rev-vdW-DF2": 5.09, "RPBE": 3.57, "ωB97M-V": 6.19}, {"member": "2", "note": "[surface] + 2 CO → [vacancy] + InF₃(CO)₂.", "r²SCAN+rVV10": 5.63, "HSE06-D3(BJ)": 5.26, "rev-vdW-DF2": 4.73, "RPBE": 3.35, "ωB97M-V": 5.79}], "agreement": {"margin": 0.03, "all methods but RPBE": {"on_each_member's_sign": {"agree": 2, "disagree": 0}, "on_each_pair's_order": {"agree": 1, "disagree": 0}}, "all methods": {"on_each_member's_sign": {"agree": 2, "disagree": 0}, "on_each_pair's_order": {"agree": 1, "disagree": 0}}, "HSE06-D3(BJ) against r²SCAN+rVV10": {"on_each_member's_sign": {"agree": 2, "disagree": 0}, "on_each_pair's_order": {"agree": 1, "disagree": 0}, "mean_difference": -0.4, "mean_absolute_difference_as_percent_of_the_mean_size": 6.8, "mean_absolute_difference_in_changes_between_members_as_percent_of_their_mean_size": 12.8}, "rev-vdW-DF2 against r²SCAN+rVV10": {"on_each_member's_sign": {"agree": 2, "disagree": 0}, "on_each_pair's_order": {"agree": 1, "disagree": 0}, "mean_difference": -0.955, "mean_absolute_difference_as_percent_of_the_mean_size": 16.3, "mean_absolute_difference_in_changes_between_members_as_percent_of_their_mean_size": 23.4}, "ωB97M-V against r²SCAN+rVV10": {"on_each_member's_sign": {"agree": 2, "disagree": 0}, "on_each_pair's_order": {"agree": 1, "disagree": 0}, "mean_difference": 0.125, "mean_absolute_difference_as_percent_of_the_mean_size": 2.1, "mean_absolute_difference_in_changes_between_members_as_percent_of_their_mean_size": 14.9}, "RPBE against r²SCAN+rVV10": {"on_each_member's_sign": {"agree": 2, "disagree": 0}, "on_each_pair's_order": {"agree": 1, "disagree": 0}, "mean_difference": -2.4, "mean_absolute_difference_as_percent_of_the_mean_size": 41.0, "mean_absolute_difference_in_changes_between_members_as_percent_of_their_mean_size": 53.2}}}]}